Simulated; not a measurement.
{"material": "F-43m CdTe(110) on P-4m2 AlInAs₂(112) [zincblende (110)]", "family": "junctions of semiconductors and insulators", "design": {"substrate": "AlInAs2", "film": "CdTe", "fit": 1}, "method": "One abrupt interface between two stoichiometric slabs in vacuum, at 0 K, with the film strained to the substrate. Indices are on the axes of each space group's standard setting. Each crystal was relaxed beforehand in r²SCAN+rVV10 in VASP. The learned potential PET-MAD ranked its faces and endings, and with D3 chose the arrangement, and but for magnetic metals and some other magnets set the film's thinning and inner displacements and each slab's far face, which DFT holds as they are. r²SCAN+rVV10 in our DFT code (PAW, 480 eV, dipole correction) relaxed up to 6 Å on each side of the interface, and the same atoms of each slab alone, for up to three pairs of endings. The values are those of the pair with the highest work of separation less the cost of its two cuts, which is the potential's less what the bare slabs gain in DFT. Band edges are those of the unstrained bulk crystals in HSE06, plus any spin–orbit shift from r²SCAN in VASP, lined up by the atoms' potentials in each slab's middle, and followed to the interface along any field there.", "check_against_measurements": {"summary": "The valence offsets were compared with published measurements on 103 pairs, whatever face was measured, and the conduction offsets on 40, many of them derived from measured gaps. They were 0.91 and 0.93 eV off (root mean square). Half of the valence offsets were within 0.38 eV, but 19 missed by over 1 eV, and the worst by 3.9 eV. Sorted afterwards, those with a face that is said to be made neutral by a partly filled plane, or with a warning of a field, did no better than predicting no change, and those with a gap of over 6 eV were about 1.2 eV off. The work and the dipole are unchecked. About a fifth of the library was added after this comparison: most of its magnets, ordered alloys and semimetals, every crystal of over 24 atoms, and those with Pr, Nd or a noble gas.", "properties": {"valence offset": {"bar": "missed, with a mean error in a change of 0.92 eV, against a bar of 0.35 and 1.76 for predicting no change", "least_change_taken_as_resolved": "0.95 eV"}, "conduction offset": {"bar": "missed, with a mean error in a change of 0.70 eV, against a bar of 0.35 and 1.42 for predicting no change", "least_change_taken_as_resolved": "0.95 eV"}}}, "known_limit": "Our DFT code often warns that a k-mesh, which is shifted off Γ, lacks the crystal's symmetry. For 107 bulk crystals with that warning, the HSE06 gaps were within 0.1 eV of VASP's. Its effect on the slabs is untested.", "warnings": ["AlInAs₂ is a small ordered cell, which stands for a crystal whose mixed atoms are usually disordered. Its gap and band edges may differ from a random one's by a few tenths of an eV.", "Nothing tests how far the two crystals would react in time, or whether this interface could be grown. Other faces, endings or oxygen contents can give very different values."], "substrate": {"formula": "AlInAs2", "space_group": "P-4m2", "lattice_lengths_A": [4.14, 4.14, 5.898], "face": "(112)", "cells_in_the_ending": 1, "outer_planes_before_relaxing": "AlInAs₂, AlInAs₂ at 2.2 Å", "on_the_relaxed_bare_face": "each element's outermost atom lies at a depth of 0.0 Å for As, 0.7 Å for In and 0.8 Å for Al", "hse06_gap_eV": 1.4, "r2scan_rvv10_gap_without_spin_orbit_coupling_eV": 1.22, "spin_orbit_coupling_included": true, "bare_ionisation_energy_eV": 5.35, "bare_electron_affinity_eV": 3.95}, "film": {"formula": "CdTe", "space_group": "F-43m", "lattice_lengths_A": [6.527, 6.527, 6.527], "face": "(110)", "cells_in_the_ending": 1, "outer_planes_before_relaxing": "CdTe, CdTe at 2.3 Å", "on_the_relaxed_bare_face": "each element's outermost atom lies at a depth of 0.0 Å for Te and 0.8 Å for Cd", "note": "The lattice lengths are the unstrained crystal's, and the bare levels the strained film's.", "hse06_gap_eV": 1.29, "r2scan_rvv10_gap_without_spin_orbit_coupling_eV": 1.17, "spin_orbit_coupling_included": true, "bare_ionisation_energy_eV": 5.49, "bare_electron_affinity_eV": 4.2}, "fit": "3 cells of CdTe(110) on 2 of AlInAs₂(112), with [1-1-2] along [11-1], in 97.3 Å² and 148 atoms; the film is strained by +4.0% and +3.6% in the plane and −3.0% along its normal", "values": {"valence_offset_eV": -0.22, "conduction_offset_eV": -0.33, "work_of_separation_J_per_m2": 0.46, "shortest_distance_across_A": 2.62, "interface_dipole_eV": -0.08, "alignment": "staggered (type II), with the lower conduction edge in CdTe and the higher valence edge in AlInAs₂"}, "standard_errors": {}, "definitions": {"valence_offset_eV": "The film's valence edge less the substrate's.", "conduction_offset_eV": "The film's conduction edge less the substrate's.", "work_of_separation_J_per_m2": "The energy to part the interface into two relaxed slabs, with the film still strained.", "shortest_distance_across_A": "The shortest distance between an atom of the substrate and one of the film.", "interface_dipole_eV": "How far joining raises the film's levels against the substrate's, from where a common vacuum level puts them."}, "search": ["the learned potential PET-MAD, with D3's dispersion, relaxed 32 placings, and has a work of separation of 0.47 J/m² for this one", "AlInAs₂ ends, before relaxing and in one cell of its face, in AlInAs₂, AlInAs₂ at 2.2 Å", "CdTe ends, before relaxing and in one cell of its face, in CdTe, CdTe at 2.3 Å", "AlInAs₂'s indices are on its ordered cell's axes, and its (112) is the (110) face of its parent zincblende"], "other_endings": [], "bonding": "shortest distance across 2.62 Å (Cd–As, the film's atom first); contacts within 1.17 times their covalent radii and 0.7 Å of both atoms' shortest: Cd–As 3.1 per nm² at 2.62–2.94 Å, Te–As 1.0 per nm² at 2.63 Å, Te–Al 1.0 per nm² at 2.70 Å, Cd–In 1.0 per nm² at 2.71 Å, Te–In 1.0 per nm² at 2.83 Å", "structure": {"cell_A": [[0.0, 8.311, 0.0], [-11.709, 0.0, 0.0], [0.0, 0.0, 57.6]], "symbols": "As In Al As As In Al As As In Al As As In Al As As In Al As As In Al As As In Al As As In Al As As In Al As As In Al As As In Al As As In Al As As In Al As As In Al As As In Al As As In Al As As In Al As As In Al As As In Al As As In Al As As In Al As As In Al As Cd Te Cd Te Cd Te Cd Te Cd Te Cd Te Cd Te Cd Te Cd Te Cd Te Cd Te Cd Te Cd Te Cd Te Cd Te Cd Te Cd Te Cd Te Cd Te Cd Te Cd Te Cd Te Cd Te Cd Te Cd Te Cd Te Cd Te Cd Te Cd Te Cd Te", "substrate_atoms": 88, "positions_from_the_learned_potential_A": [[-1.55, 1.82, 7.0], [-6.28, 4.05, 7.76], [-0.43, 8.14, 7.81], [-1.75, 6.2, 7.18], [-4.4, 8.08, 9.33], [-2.91, 1.93, 9.28], [-2.93, 6.1, 9.33], [-4.37, 4.1, 9.52], [-1.48, 6.02, 11.37], [-5.88, 8.2, 11.5], [-5.87, 4.03, 11.5], [-1.5, 2.05, 11.53], [-4.39, 3.96, 13.46], [-2.93, 6.12, 13.55], [-2.93, 1.97, 13.55], [-4.39, 8.29, 13.64], [-1.46, 1.9, 15.54], [-0.0, 4.06, 15.63], [-5.85, 8.22, 15.63], [-1.46, 6.23, 15.72], [-4.39, 8.14, 17.62], [-2.93, 2.0, 17.7], [-2.93, 6.16, 17.7], [-4.39, 4.17, 17.79], [-1.46, 6.08, 19.69], [-5.85, 8.25, 19.78], [-0.0, 4.09, 19.78], [-1.46, 2.11, 19.87], [-4.39, 4.02, 21.77], [-2.93, 6.19, 21.86], [-2.93, 2.03, 21.86], [-4.39, 0.04, 21.95], [-1.52, 1.92, 23.87], [-5.84, 4.12, 23.9], [-5.85, 8.29, 23.95], [-1.45, 6.29, 24.02], [-4.45, 8.18, 26.02], [-2.96, 2.0, 26.09], [-2.84, 6.31, 26.06], [-4.24, 4.27, 26.02], [-1.48, 6.3, 28.1], [-6.07, 8.16, 28.11], [-6.19, 4.12, 27.38], [-1.22, 2.13, 28.04], [-7.4, 1.82, 7.0], [-0.42, 4.05, 7.76], [-6.29, 8.14, 7.81], [-7.6, 6.2, 7.18], [-10.25, 8.08, 9.33], [-8.76, 1.93, 9.28], [-8.78, 6.1, 9.33], [-10.23, 4.1, 9.52], [-7.33, 6.02, 11.37], [-0.02, 8.2, 11.5], [-0.01, 4.03, 11.5], [-7.36, 2.05, 11.53], [-10.25, 3.96, 13.46], [-8.78, 6.12, 13.55], [-8.78, 1.97, 13.55], [-10.25, 8.29, 13.64], [-7.32, 1.9, 15.54], [-5.85, 4.06, 15.63], [0.0, 8.22, 15.63], [-7.32, 6.23, 15.72], [-10.25, 8.14, 17.62], [-8.78, 2.0, 17.7], [-8.78, 6.16, 17.7], [-10.25, 4.17, 17.79], [-7.32, 6.08, 19.69], [0.0, 8.25, 19.78], [-5.85, 4.09, 19.78], [-7.32, 2.11, 19.87], [-10.25, 4.02, 21.77], [-8.78, 6.19, 21.86], [-8.78, 2.03, 21.86], [-10.25, 0.04, 21.95], [-7.33, 1.97, 23.88], [-0.04, 4.07, 23.92], [-0.02, 8.29, 23.91], [-7.3, 6.28, 24.0], [-10.22, 8.18, 25.84], [-8.76, 2.04, 26.1], [-8.9, 6.13, 25.86], [-10.33, 4.16, 26.11], [-7.59, 6.01, 27.89], [-11.3, 8.2, 28.2], [-0.07, 4.31, 28.12], [-7.28, 2.19, 28.32], [-11.16, 6.27, 49.84], [-2.13, 5.91, 50.6], [-10.86, 1.7, 48.3], [-9.84, 4.4, 48.23], [-10.87, 5.87, 46.0], [-2.05, 5.81, 46.0], [-3.06, 7.26, 43.76], [-9.85, 4.43, 43.76], [-10.87, 5.87, 41.52], [-2.05, 5.81, 41.52], [-10.87, 1.72, 39.28], [-9.85, 4.43, 39.28], [-10.87, 5.87, 37.05], [-2.05, 5.81, 37.05], [-10.87, 1.72, 34.81], [-9.85, 4.43, 34.81], [-10.89, 5.86, 32.63], [-1.99, 5.8, 32.66], [-10.64, 1.22, 30.5], [-10.36, 4.11, 30.41], [-7.26, 0.73, 49.84], [-9.93, 0.37, 50.6], [-6.96, 4.47, 48.3], [-5.94, 7.17, 48.23], [-6.97, 0.33, 46.0], [-9.85, 0.27, 46.0], [-10.87, 1.72, 43.76], [-5.95, 7.2, 43.76], [-6.97, 0.33, 41.52], [-9.85, 0.27, 41.52], [-6.97, 4.49, 39.28], [-5.95, 7.2, 39.28], [-6.97, 0.33, 37.05], [-9.85, 0.27, 37.05], [-6.97, 4.49, 34.81], [-5.95, 7.2, 34.81], [-6.74, 0.48, 32.58], [-9.62, 0.11, 32.81], [-7.53, 4.47, 30.16], [-5.52, 7.1, 30.66], [-3.36, 3.5, 49.84], [-6.03, 3.14, 50.6], [-3.06, 7.24, 48.3], [-2.04, 1.63, 48.23], [-3.06, 3.1, 46.0], [-5.95, 3.04, 46.0], [-6.97, 4.49, 43.76], [-2.05, 1.66, 43.76], [-3.06, 3.1, 41.52], [-5.95, 3.04, 41.52], [-3.06, 7.26, 39.28], [-2.05, 1.66, 39.28], [-3.06, 3.1, 37.05], [-5.95, 3.04, 37.05], [-3.06, 7.26, 34.81], [-2.05, 1.66, 34.81], [-3.18, 3.21, 32.62], [-6.07, 3.23, 32.38], [-2.73, 7.1, 30.27], [-2.01, 1.59, 30.51]], "relaxed_positions_A": [[-1.55, 1.82, 7.0], [-6.28, 4.05, 7.76], [-0.43, 8.14, 7.81], [-1.75, 6.2, 7.18], [-4.4, 8.08, 9.33], [-2.91, 1.93, 9.28], [-2.93, 6.1, 9.33], [-4.37, 4.1, 9.52], [-1.48, 6.02, 11.37], [-5.88, 8.2, 11.5], [-5.87, 4.03, 11.5], [-1.5, 2.05, 11.53], [-4.39, 3.96, 13.46], [-2.93, 6.12, 13.55], [-2.93, 1.97, 13.55], [-4.39, 8.29, 13.64], [-1.46, 1.9, 15.54], [0.0, 4.06, 15.63], [-5.85, 8.22, 15.63], [-1.46, 6.23, 15.72], [-4.39, 8.14, 17.62], [-2.93, 2.0, 17.7], [-2.93, 6.16, 17.7], [-4.39, 4.17, 17.79], [-1.46, 6.08, 19.69], [-5.85, 8.25, 19.78], [0.0, 4.09, 19.78], [-1.46, 2.11, 19.87], [-4.39, 4.02, 21.77], [-2.93, 6.19, 21.86], [-2.93, 2.03, 21.86], [-4.39, 0.04, 21.95], [-1.52, 1.92, 23.88], [-5.85, 4.11, 23.9], [-5.86, 8.29, 23.96], [-1.44, 6.3, 24.02], [-4.45, 8.17, 26.02], [-2.98, 2.0, 26.09], [-2.83, 6.31, 26.05], [-4.24, 4.27, 26.01], [-1.5, 6.28, 28.11], [-6.07, 8.16, 28.12], [-6.19, 4.13, 27.36], [-1.23, 2.11, 28.04], [-7.4, 1.82, 7.0], [-0.42, 4.05, 7.76], [-6.29, 8.14, 7.81], [-7.6, 6.2, 7.18], [-10.25, 8.08, 9.33], [-8.76, 1.93, 9.28], [-8.78, 6.1, 9.33], [-10.23, 4.1, 9.52], [-7.33, 6.02, 11.37], [-0.02, 8.2, 11.5], [-0.01, 4.03, 11.5], [-7.36, 2.05, 11.53], [-10.25, 3.96, 13.46], [-8.78, 6.12, 13.55], [-8.78, 1.97, 13.55], [-10.25, 8.29, 13.64], [-7.32, 1.9, 15.54], [-5.85, 4.06, 15.63], [0.0, 8.22, 15.63], [-7.32, 6.23, 15.72], [-10.25, 8.14, 17.62], [-8.78, 2.0, 17.7], [-8.78, 6.16, 17.7], [-10.25, 4.17, 17.79], [-7.32, 6.08, 19.69], [0.0, 8.25, 19.78], [-5.85, 4.09, 19.78], [-7.32, 2.11, 19.87], [-10.25, 4.02, 21.77], [-8.78, 6.19, 21.86], [-8.78, 2.03, 21.86], [-10.25, 0.04, 21.95], [-7.34, 1.96, 23.89], [-0.05, 4.07, 23.92], [-0.0, 8.29, 23.92], [-7.3, 6.28, 24.0], [-10.22, 8.18, 25.85], [-8.77, 2.04, 26.12], [-8.89, 6.13, 25.88], [-10.34, 4.16, 26.11], [-7.58, 6.01, 27.92], [-11.32, 8.18, 28.22], [-0.06, 4.3, 28.14], [-7.27, 2.19, 28.32], [-11.15, 6.29, 49.85], [-2.12, 5.92, 50.6], [-10.85, 1.71, 48.3], [-9.83, 4.42, 48.23], [-10.86, 5.89, 46.0], [-2.04, 5.83, 46.0], [-3.05, 7.27, 43.76], [-9.84, 4.44, 43.76], [-10.86, 5.89, 41.53], [-2.04, 5.83, 41.52], [-10.86, 1.73, 39.29], [-9.84, 4.44, 39.29], [-10.86, 5.89, 37.05], [-2.04, 5.83, 37.05], [-10.86, 1.73, 34.81], [-9.84, 4.44, 34.81], [-10.87, 5.87, 32.62], [-1.98, 5.81, 32.67], [-10.6, 1.15, 30.49], [-10.37, 4.08, 30.43], [-7.25, 0.75, 49.85], [-9.92, 0.38, 50.6], [-6.95, 4.48, 48.3], [-5.93, 7.19, 48.23], [-6.96, 0.35, 46.0], [-9.84, 0.29, 46.0], [-10.86, 1.73, 43.76], [-5.94, 7.21, 43.76], [-6.96, 0.35, 41.53], [-9.84, 0.29, 41.52], [-6.96, 4.5, 39.29], [-5.94, 7.21, 39.29], [-6.96, 0.35, 37.05], [-9.84, 0.29, 37.05], [-6.96, 4.5, 34.81], [-5.94, 7.21, 34.81], [-6.72, 0.49, 32.58], [-9.6, 0.1, 32.84], [-7.56, 4.46, 30.16], [-5.52, 7.09, 30.68], [-3.35, 3.52, 49.85], [-6.02, 3.15, 50.6], [-3.05, 7.25, 48.3], [-2.03, 1.64, 48.23], [-3.05, 3.12, 46.0], [-5.94, 3.06, 46.0], [-6.96, 4.5, 43.76], [-2.04, 1.67, 43.76], [-3.05, 3.12, 41.53], [-5.94, 3.06, 41.52], [-3.05, 7.27, 39.29], [-2.04, 1.67, 39.29], [-3.05, 3.12, 37.05], [-5.94, 3.06, 37.05], [-3.05, 7.27, 34.81], [-2.04, 1.67, 34.81], [-3.17, 3.22, 32.61], [-6.06, 3.24, 32.4], [-2.74, 7.1, 30.27], [-2.03, 1.6, 30.49]], "largest_force_eV_per_A": 0.027}, "run_times": ["structure search with the learned potential PET-MAD and D3 (148 atoms): 247 s on 16 vCPUs (AMD EPYC).", "r²SCAN+rVV10 potentials and edges of a bulk crystal in our DFT code, 2 runs (2 to 4 atoms): 4 s each on 16 vCPUs (AMD EPYC).", "HSE06 band edges of a bulk crystal in our DFT code, 2 runs (2 to 4 atoms): 7 to 9 s each on 16 vCPUs (AMD EPYC).", "r²SCAN+rVV10 relaxation of a slab in our DFT code, 3 runs (60 to 148 atoms): 67 to 305 s each on 16 vCPUs (AMD EPYC, Intel Xeon).", "r²SCAN+rVV10 single point of a slab in our DFT code, 3 runs (60 to 148 atoms): 56 to 329 s each on 16 vCPUs (AMD EPYC, Intel Xeon)."]}